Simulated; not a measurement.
{"title": "Ordered monolayers of R–SH (R = 1H,1H,2H,2H-perfluorohexyl) on bare monoclinic HfO₂(001)", "method": "Plane-wave PAW DFT in VASP 6.6.1, at 0 K with no vibrations. rev-vdW-DF2 relaxed the structures, and r²SCAN+rVV10, optB88-vdW and BEEF-vdW are single points on those. The three vdW-DFs use VASP's recommended PAW datasets at 500 eV, and r²SCAN+rVV10 harder ones at 600 eV. The single points have real-space projectors, a dipole correction and on a metal a finer mesh of k-points than the relaxations. Smearing is Gaussian, of 0.15 eV on a metal and otherwise 0.03, and energies are extrapolated to none. At each density, rigid molecules with extended chains were packed from random starts, the learned potential PET-MAD-S with D3 relaxed and varied the best of those, and DFT relaxed the lowest few. The free molecule is the lowest of up to four conformers, with its chain extended. A second search on the potential began from the lowest arrangements of the heads and their protons that it had found with ethyl tails.", "known_errors": "This kind of calculation missed our marks against measured monolayers, each of which was compared at its measured density, or else at the one with the lowest energy per molecule. For 33 layers the change of work function was off by 0.5 to 0.6 eV (69 to 87%, by the functional), mostly too negative, which is about as poor as guessing one value. Only 8 of those were measured from a clean face, and there rev-vdW-DF2 was off by 0.4 eV (56%). The tilts of 22 were off by 23° (109%), mostly too large. The thicknesses of 13 were off by 18%, and the densities of 18 by 19%, both mostly too small. The energies are unchecked. A second, harder search of 55 random layers found a packing over 0.1 eV lower for 3 of them, by up to 0.3 eV (16%). It moved their changes of work function, which depend strongly on the packing, by about 0.14 eV (12%) on average, and by up to 1.6 eV. Finer k-points moved 16 layers' energies by at most 0.02 eV (0.3% on average). The layer is a perfect crystal with at most three molecules in its cell, on a flat face. So small a cell can space the heads unevenly, which overstates a layer's crowding. A real layer has disordered chains, domains and pinholes, and may rebuild the face, as thiolates do on Cu, Ag and Au by binding adatoms. The search started from the stated form of the head, with acidic protons free to move, so another form may be lower. No barrier to forming the layer, or to its falling apart, was calculated. The energies leave out the entropy that a gas loses on binding, and any solvent, so they don't by themselves say which density forms. ", "face": {"name": "bare monoclinic HfO₂(001)", "made": "The slab was cut from the bulk crystal, with 4 trilayers, of which the lowest is held. Its back is bare and relaxed. It keeps the lattice constants of r²SCAN+rVV10, and was relaxed again in each layer's own cell.", "reference": "In some cells the clean face takes another form, which in rev-vdW-DF2 lowers its energy by 0.26 eV per nm², and changes its work function by +0.32 eV. The energies and changes of work function all count from that form, whose gain per area and vacuum level are from runs in one such cell."}, "molecule": {"formula": "C₆H₅F₉S", "smiles": "SCCC(F)(F)C(F)(F)C(F)(F)C(F)(F)F", "R": "1H,1H,2H,2H-perfluorohexyl"}, "equation": "R–SH → RS* + H*", "notation": "* marks what is on the face, and a negative energy is downhill from the clean face and the gas. The H* is on one of the face's anions. A tilt is from the face's normal, and the thickness runs from the clean face's highest atom to each molecule's highest, both other than H, and is averaged over the cell's molecules. The change of work function is that of the vacuum level over the face, against that under the slab. It leaves out band bending.", "layers": [{"molecules_per_nm²": 3.79, "area_per_molecule_Å²": 26.4, "molecules_in_the_cell": 1, "k_points": "3×3", "energy_of_the_equation_per_molecule_eV": {"rev-vdW-DF2": -1.87, "r²SCAN+rVV10": -2.19, "optB88-vdW": -2.21, "BEEF-vdW": -1.44}, "energy_per_area_in_rev-vdW-DF2_eV_per_nm²": -7.1, "change_of_work_function_eV": {"rev-vdW-DF2": 0.0, "r²SCAN+rVV10": 0.04, "optB88-vdW": 0.02, "BEEF-vdW": 0.09}, "tilt_of_each_tail_degrees": [25], "thickness_Å": 8.6, "gauche_bonds_within_the_cell's_tails": 0, "each_molecule's_bonds_to_the_face_Å": ["S–Hf 2.59, S–Hf 2.91"], "packings_relaxed_with_the_potential": 160, "DFT's_other_packings_above_it_eV_per_molecule": [0.06, 0.07]}, {"molecules_per_nm²": 2.53, "area_per_molecule_Å²": 39.6, "molecules_in_the_cell": 2, "k_points": "2×3", "energy_of_the_equation_per_molecule_eV": {"rev-vdW-DF2": -1.98, "r²SCAN+rVV10": -2.28, "optB88-vdW": -2.3, "BEEF-vdW": -1.6}, "energy_per_area_in_rev-vdW-DF2_eV_per_nm²": -5.0, "change_of_work_function_eV": {"rev-vdW-DF2": -0.44, "r²SCAN+rVV10": -0.42, "optB88-vdW": -0.44, "BEEF-vdW": -0.39}, "tilt_of_each_tail_degrees": [69, 40], "thickness_Å": 6.8, "gauche_bonds_within_the_cell's_tails": 0, "each_molecule's_bonds_to_the_face_Å": ["S–Hf 2.57, S–Hf 2.92", "S–Hf 2.60, S–Hf 2.83"], "packings_relaxed_with_the_potential": 378, "DFT's_other_packings_above_it_eV_per_molecule": [0.1, 0.15, 0.17]}, {"molecules_per_nm²": 1.9, "area_per_molecule_Å²": 52.8, "molecules_in_the_cell": 1, "k_points": "3×2", "energy_of_the_equation_per_molecule_eV": {"rev-vdW-DF2": -2.09, "r²SCAN+rVV10": -2.49, "optB88-vdW": -2.43, "BEEF-vdW": -1.68}, "energy_per_area_in_rev-vdW-DF2_eV_per_nm²": -4.0, "change_of_work_function_eV": {"rev-vdW-DF2": -0.47, "r²SCAN+rVV10": -0.47, "optB88-vdW": -0.46, "BEEF-vdW": -0.43}, "tilt_of_each_tail_degrees": [70], "thickness_Å": 5.2, "gauche_bonds_within_the_cell's_tails": 0, "each_molecule's_bonds_to_the_face_Å": ["S–Hf 2.57, S–Hf 2.77"], "packings_relaxed_with_the_potential": 215, "DFT's_other_packings_above_it_eV_per_molecule": [0.03, 0.06], "notes_on_the_results": {"doubts": ["One of the face's O has moved by 2.5 Å under the layer, and the values include that change of the face."]}}], "between_the_densities": {"molecules_per_nm²_with_the_lowest_energy_per_molecule": {"rev-vdW-DF2": 1.9, "r²SCAN+rVV10": 1.9, "optB88-vdW": 1.9, "BEEF-vdW": 1.9}, "one_density_is_within_0.05_eV_of_the_lowest_in_every_method": true, "energy_of_each_added_molecule_eV": {"from 1.90 to 2.53 per nm²": {"rev-vdW-DF2": -1.7, "r²SCAN+rVV10": -1.6, "optB88-vdW": -1.9, "BEEF-vdW": -1.4}, "from 2.53 to 3.79 per nm²": {"rev-vdW-DF2": -1.6, "r²SCAN+rVV10": -2.0, "optB88-vdW": -2.0, "BEEF-vdW": -1.1}}, "note": "An added molecule's energy is a small difference between two layers, which magnifies their errors several times."}, "structure_of_one_layer": {"molecules_per_nm²": 3.79, "cell_Å": [[5.089, 0.0, 0.0], [0.0, 5.184, 0.0], [0.0, 0.0, 36.0]], "atoms_Å": ["O 4.04 3.69 1.00 held", "O 1.29 1.03 1.26 held", "Hf 2.81 4.95 1.89 held", "Hf 0.11 2.40 2.10 held", "O 1.55 3.67 2.67 held", "O 3.63 1.30 3.00 held", "O 3.94 3.97 3.57", "O 0.85 1.62 4.02", "Hf 2.48 2.81 4.46", "Hf 4.75 0.22 4.83", "O 1.27 4.21 5.25", "O 3.17 1.30 5.75", "O 3.62 3.83 6.15", "O 0.40 0.92 6.73", "Hf 2.08 4.96 7.08", "Hf 4.30 2.37 7.50", "O 0.89 3.51 7.85", "O 2.77 1.25 8.40", "O 3.21 3.91 8.77", "O -0.03 1.72 9.44", "Hf 1.61 2.88 9.76", "Hf 3.95 0.15 10.03", "O 0.50 4.33 10.46", "O 2.43 1.34 10.94", "S 2.98 4.03 12.06", "C 4.18 2.89 12.82", "C 4.89 3.58 13.99", "C 5.46 2.56 14.96", "F 6.45 1.78 14.34", "F 4.48 1.67 15.36", "C 6.09 3.22 16.23", "F 7.25 3.84 15.83", "F 5.22 4.19 16.67", "C 6.41 2.29 17.44", "F 7.30 1.34 17.03", "F 5.27 1.69 17.87", "C 7.02 3.02 18.69", "F 7.35 2.07 19.60", "F 8.13 3.72 18.37", "F 6.12 3.86 19.24", "H 3.62 2.02 13.19", "H 4.91 2.56 12.06", "H 4.17 4.20 14.55", "H 5.71 4.23 13.64", "H 2.24 1.19 11.89"]}, "run_times": ["rev-vdW-DF2 relaxation of a molecule in VASP, with the learned potential PET-MAD-S choosing the steps (21 atoms): 427 s on 32 vCPUs (AMD EPYC).", "single points of a molecule in VASP, in rev-vdW-DF2, optB88-vdW, BEEF-vdW (21 atoms): 1,040 s on 32 vCPUs (AMD EPYC).", "single points of a molecule in VASP, in r²SCAN+rVV10 (21 atoms): 209 s on 32 vCPUs (AMD EPYC).", "search over packings with the learned potential PET-MAD-S and D3, 12 runs (33 to 69 atoms): 91 to 406 s each on 16 vCPUs (AMD EPYC, Intel Xeon).", "rev-vdW-DF2 relaxation in VASP, with the learned potential PET-MAD-S choosing the steps, 7 runs (24 to 48 atoms): 193 to 979 s each on 16 vCPUs (AMD EPYC).", "single points in VASP, in rev-vdW-DF2, optB88-vdW, BEEF-vdW, 3 runs (24 to 48 atoms): 245 to 645 s each on 16 vCPUs (AMD EPYC).", "single points in VASP, in r²SCAN+rVV10, 6 runs (24 to 114 atoms): 305 to 1,495 s each on 32 vCPUs (AMD EPYC, Intel Xeon).", "single points in VASP, in rev-vdW-DF2, with spin (45 atoms): 332 s on 16 vCPUs (Intel Xeon).", "search over packings with the learned potential PET-MAD-S and D3, 6 runs (90 to 114 atoms): 448 to 1,032 s each on 32 vCPUs (AMD EPYC, Intel Xeon).", "rev-vdW-DF2 relaxation in VASP, with the learned potential PET-MAD-S choosing the steps, 9 runs (69 to 114 atoms): 373 to 985 s each on 32 vCPUs (AMD EPYC, Intel Xeon).", "single points in VASP, in rev-vdW-DF2, optB88-vdW, BEEF-vdW, 3 runs (69 to 114 atoms): 506 to 1,451 s each on 32 vCPUs (AMD EPYC, Intel Xeon).", "single points in VASP, in rev-vdW-DF2, with spin, 2 runs (69 to 114 atoms): 357 to 603 s each on 32 vCPUs (AMD EPYC)."]}